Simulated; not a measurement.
{"formula": "FrZnBr3", "space_group": "C2/m", "property": "Bader charges", "method": {"name": "r²SCAN+rVV10, with Bader's analysis of the density", "program": "our DFT code", "known_error": "In our tests on over 100 crystals, our DFT code's and VASP's mean charges of an element differed by 0.01 e in the median, and by about 0.3 e at most, in perchlorates, where our DFT code's match a calculation with all the electrons."}, "notes": ["Sites are numbered by element in the order of the structure's list, and are given only where an element's atoms differ by 0.05 e or more.", "A Bader charge is not an oxidation state: in a salt it's usually smaller, and in an alloy it also counts how the atoms share the space.", "Our own script averages the atoms' charges, and gives any maximum of the density on a bond between two like atoms of a non-metal or metalloid to those atoms.", "The values leave out spin–orbit coupling.", "The remaining notes are on the crystal's structure and ground state.", "Nearly all the compounds of Fr from which the hull is built are copies of like elements' compounds, so a missing competing phase is likelier than usual.", "The gap of a halide in r²SCAN+rVV10 is typically 25 to 35% too narrow, by our tests.", "With spin–orbit coupling a gap in r²SCAN+rVV10 is usually too narrow, so it needn't be nearer the real one than the gap without."], "values": {"mean_charges_e": {"Fr": 0.87, "Zn": 1.01, "Br": -0.63}, "charges_of_unlike_sites_e": {"Br1": -0.57, "Br2": -0.65}, "mean_basin_volumes_Å3": {"Fr": 43.1, "Zn": 13.7, "Br": 40.0}}, "structure": {"cell": {"a": 11.791, "b": 10.193, "c": 5.881, "beta": 89.86}, "sites": [["Fr", "4i", 0.1755, 0, 0.7357], ["Zn", "4g", 0, 0.339, 0], ["Br", "4i", 0.3911, 0, 0.2254], ["Br", "8j", 0.1175, 0.2126, 0.2394]], "relaxed_in": "r²SCAN+rVV10", "starting_structure": "a guess, made by putting other elements into another crystal's structure, with its cell estimated from like compounds, by learned potentials and a fit to DFT's volumes"}, "ground_state": {"method": "r²SCAN+rVV10", "program": "our DFT code", "energy_above_hull_meV_per_atom": 0, "magnetic_order": "none"}, "run_times": {"this_property": ["Our DFT code, r²SCAN+rVV10 single point with Bader charges (10 atoms, 120 k-points): 14 s on 16 vCPUs (Intel Xeon)."]}}